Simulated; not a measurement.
{"property": "how strain changes a point defect's energies", "host": "polar orthorhombic HfO2", "formula": "HfO2", "defect": "C on a site of O paired with Y on a site of Hf", "symbol": "C_O–Y_Hf", "method": "Plane-wave PAW DFT, in a supercell of 144 sites with one k-point away from Γ, Gaussian smearing of 0.01 eV and no symmetry, at 0 K and without vibrations, dispersion or spin–orbit coupling. Each charge starts from its own lowest site, structure and spin, which a search of many sites, rebonded shapes and random moves had found in r²SCAN and HSE06, without strain and with an older build. HSE06 relaxed the atoms to 0.005 eV/Å without strain, and to 0.01 at each strain of the series. DD-r²SCAN and r²SCAN each moved the atoms again, without strain. Each method has its own lattice and elastic constants, and its cutoff's middle is 510 eV in HSE06, 570 eV in DD-r²SCAN and 570 eV in r²SCAN. DD-r²SCAN is a dielectric-dependent global hybrid on r²SCAN, whose 21.2% of exact exchange is the inverse of r²SCAN's optical permittivity. Each relaxed cell was searched for lower electronic states, with an open shell's net spin held. A strained one starts from the unstrained structure and magnetic order, so another form may come lower under strain. Dipoles come from the stress less the perfect supercell's, averaged over the defect's own symmetry. Charged formation energies have Kumagai and Oba's correction, with r²SCAN's static permittivity and its slope in the strain. Their dipoles take the band edge's own slope, in place of the program's estimated offset.", "known_error": "Against measurements, and as a share of their mean size, HSE06 missed the volumes of 12 dopants in Si, Ge, GaAs and diamond by 20% on average, the pressure shifts of 16 levels in Si, Ge, GaAs and InP by 19%, and the traceless dipoles of 6 defects in Si and diamond by 26%, with every clear sign right. Most of those levels' shifts are largely the band's own. No other host was checked, and so no oxide or nitride.", "definitions": "Strain and stress are positive in tension. The conventional cell's a lies along x and its b in the plane of x and y, and tensors are listed as xx, yy, zz, yz, xz and xy. The elastic dipole is minus the formation energy's slope in the strain, with the atoms' chemical potentials fixed. The relaxation volume is that energy's slope in the pressure, where 1 Å³ is 6.24 meV/GPa. It's the crystal's change of volume at a fixed number of sites. An atom's listed neighbours are only its nearest, and may leave out bonds that are over about a tenth longer. A charged defect's values depend on where its electrons go, and have the Fermi level tied to the valence band's top unless they name the conduction band. Where a strain splits either edge, dipoles and slopes take its mean, while the series takes the highest valence state and the lowest conduction one. Under biaxial strain the crystal is a film on the named plane with a free face, and under uniaxial stress a bar along the named direction with free sides, both by linear elasticity. The values hold only for the printed form and its copies under the host's symmetry. Any form on an unlike site or along an unlike bond wasn't strained, though it can lie close in energy and have slopes of the other sign.", "notes": ["By the search it can also take the charge -3, -2, +3 and +5, at which it wasn't strained.", "All the methods share a supercell and k-point that needn't have the host's symmetry. Where an unpaired electron has nearly equal orbitals to choose from, that can pick one or turn the dipole."], "host_crystal": {"space_group": "Pca2_1", "a_b_c_Å": {"HSE06": [5.245, 5.034, 5.061], "DD-r²SCAN": [5.226, 5.017, 5.043], "r²SCAN": [5.246, 5.03, 5.059]}, "volume_per_atom_Å3": {"HSE06": 11.14, "DD-r²SCAN": 11.02, "r²SCAN": 11.12}, "bulk_modulus_GPa": {"HSE06": 222, "DD-r²SCAN": 235, "r²SCAN": 223}, "elastic_constants_in_HSE06_GPa": {"C11": 384, "C12": 146, "C13": 108, "C22": 425, "C23": 134, "C33": 416, "C44": 100, "C55": 93, "C66": 137}, "band_gap_eV": {"HSE06": 6.09, "DD-r²SCAN": 6.9, "r²SCAN": 4.94}, "gap_under_pressure_meV_per_GPa": {"HSE06": 8.8, "DD-r²SCAN": 11.3, "r²SCAN": 11.1}, "dipole_to_add_per_unit_charge_for_the_conduction_band_in_HSE06_eV": [-0.1, 2.9, 3.4, 0.0, 0.0, 0.0]}, "states": [{"charge": 1, "net_spin_μB": 0, "structure_in_HSE06": {"point_group_within_0.1_Å": "1", "in_words": "One Y has 6 O at 2.14 to 2.31 Å, and lies on a site of Hf, which in the perfect crystal has 7 neighbours at a mean 2.15 Å. One C lies between the sites, with 2 O at 1.49 to 1.50 Å and 2 Hf at 2.10 to 2.23 Å. A site of O, which in the perfect crystal has 3 neighbours at a mean 2.10 Å, is empty, with 1 Y at 2.17 Å, 1 Hf at 2.20 Å and 1 Hf at 2.41 Å from its middle. The host's other largest moves are O by 0.52 Å, Hf by 0.41 Å and O by 0.36 Å.", "nearest_atoms_Å": ["C -0.73 -0.61 1.13", "Y 0.67 0.81 -1.47", "O -2.06 -0.84 0.50", "O -1.09 -0.32 2.56", "Hf -1.78 1.20 1.05", "O 1.48 -1.02 -2.22", "Hf 0.99 -2.03 1.13", "O 2.05 1.85 -0.11", "O -1.18 -0.23 -2.20", "O 2.23 1.85 -2.76", "O -0.53 2.25 -2.78", "O -0.60 2.27 -0.20"]}, "Bader_charges_and_volumes_in_HSE06": "Y +2.27 e and 12.1 Å³; C -0.11 e and 10.6 Å³; the perfect host's Hf +2.78 e and 9.7 Å³; the perfect host's O -1.39 e and 11.9 Å³", "elastic_dipole_eV": {"HSE06": [10.5, 22.5, 13.5, -0.2, -3.1, -2.9], "DD-r²SCAN": [10.8, 23.5, 14.2, 0.0, -3.1, -3.3], "r²SCAN": [10.6, 22.9, 14.1, 0.1, -2.9, -3.0]}, "relaxation_volume_Å3": {"HSE06": 10.8, "DD-r²SCAN": 10.7, "r²SCAN": 11.1}, "relaxation_volume_with_the_Fermi_level_at_the_conduction_band_Å3": {"HSE06": 12.2, "DD-r²SCAN": 12.5, "r²SCAN": 12.9}, "slopes_of_the_formation_energy": {"meV_per_%_of_biaxial_strain": {"(0 0 1)": {"HSE06": -251, "DD-r²SCAN": -258, "r²SCAN": -251}}, "meV_per_%_of_strain_under_uniaxial_stress": {"[1 0 0]": {"HSE06": -17, "DD-r²SCAN": -12, "r²SCAN": -13}}}}, {"charge": 0, "net_spin_μB": 1, "structure_in_HSE06": {"point_group_within_0.04_Å": "1", "in_words": "One C has 1 O at 1.44 Å and 2 Hf at 2.21 to 2.23 Å, and lies 0.55 Å from a site of O, which in the perfect crystal has 4 neighbours at a mean 2.18 Å. One Y has 6 O at 2.15 to 2.41 Å and 1 C at 2.60 Å, and lies 0.16 Å from a site of Hf, which in the perfect crystal has 7 neighbours at a mean 2.15 Å. The host's other largest moves are O by 0.60 Å. The largest moments, in μB, are 0.52 on C and 0.12 on O.", "nearest_atoms_Å": ["C -0.65 0.77 0.83", "Y 0.65 -0.76 -0.83", "O -0.59 0.79 2.27", "O 1.51 -2.51 -1.74", "Hf 1.17 1.80 1.54", "O 2.16 0.38 0.35", "Hf -1.88 -0.90 1.66", "O -0.06 -1.77 1.06", "O -0.51 0.71 -2.13", "O -1.19 -1.79 -1.73", "O 2.24 0.34 -2.26"]}, "Bader_charges_and_volumes_in_HSE06": "C -0.62 e and 11.7 Å³; Y +2.26 e and 11.7 Å³", "elastic_dipole_eV": {"HSE06": [19.6, 20.1, 1.9, 4.5, -0.1, 3.7], "DD-r²SCAN": [20.9, 21.0, 1.5, 4.6, 0.0, 4.0], "r²SCAN": [19.6, 20.0, 1.3, 4.4, -0.1, 3.8]}, "relaxation_volume_Å3": {"HSE06": 9.9, "DD-r²SCAN": 9.6, "r²SCAN": 9.6}, "slopes_of_the_formation_energy": {"meV_per_%_of_biaxial_strain": {"(0 0 1)": {"HSE06": -386, "DD-r²SCAN": -409, "r²SCAN": -388}}, "meV_per_%_of_strain_under_uniaxial_stress": {"[1 0 0]": {"HSE06": -134, "DD-r²SCAN": -142, "r²SCAN": -134}}}}, {"charge": -1, "net_spin_μB": 0, "structure_in_HSE06": {"point_group_within_0.1_Å": "1", "in_words": "One Y has 6 O at 2.21 to 2.35 Å and 1 C at 2.43 Å, and lies 0.20 Å from a site of Hf, which in the perfect crystal has 7 neighbours at a mean 2.15 Å. One C has 1 O at 1.58 Å, 2 Hf at 2.10 to 2.11 Å and 1 Hf at 2.30 Å, and lies 0.62 Å from a site of O, which in the perfect crystal has 4 neighbours at a mean 2.18 Å. The host's other largest moves are O by 0.36 Å.", "nearest_atoms_Å": ["C 0.73 0.73 0.64", "Y -0.72 -0.74 -0.64", "O 1.25 2.16 1.09", "Hf 1.88 1.51 -0.95", "Hf -0.73 1.58 1.90", "O 0.09 -2.58 -1.57", "O -1.42 -1.81 1.23", "Hf 2.14 -0.72 1.74", "O -1.93 0.63 -2.06", "O -2.20 0.56 0.59", "O 0.81 0.21 -2.14", "O -2.60 -1.85 -1.53"]}, "Bader_charges_and_volumes_in_HSE06": "Y +2.24 e and 11.8 Å³; C -1.12 e and 12.1 Å³", "elastic_dipole_eV": {"HSE06": [12.6, 9.1, 21.4, -2.3, -5.8, -1.7], "DD-r²SCAN": [14.1, 10.0, 22.6, -2.4, -6.2, -1.7], "r²SCAN": [13.3, 9.5, 21.6, -2.2, -5.9, -1.8]}, "relaxation_volume_Å3": {"HSE06": 10.6, "DD-r²SCAN": 10.8, "r²SCAN": 10.9}, "relaxation_volume_with_the_Fermi_level_at_the_conduction_band_Å3": {"HSE06": 9.2, "DD-r²SCAN": 9.0, "r²SCAN": 9.1}, "slopes_of_the_formation_energy": {"meV_per_%_of_biaxial_strain": {"(0 0 1)": {"HSE06": -92, "DD-r²SCAN": -106, "r²SCAN": -98}}, "meV_per_%_of_strain_under_uniaxial_stress": {"[1 0 0]": {"HSE06": -64, "DD-r²SCAN": -70, "r²SCAN": -66}}}}], "levels": [{"transition": "(+1/0)", "notes": ["These charges' lowest forms are different centres, on unlike sites, along unlike axes or with their parts exchanged. So this level and its shifts hold only if the defect can move from one to the other."], "above_the_valence_band_eV": {"HSE06": 3.28, "DD-r²SCAN": 3.5, "r²SCAN": 2.27}, "growth_of_its_distance_from_the_valence_band_meV_per_GPa": {"HSE06": -6, "DD-r²SCAN": -7, "r²SCAN": -10}, "growth_of_its_distance_from_the_conduction_band_meV_per_GPa": {"HSE06": 15, "DD-r²SCAN": 19, "r²SCAN": 21}}, {"transition": "(0/-1)", "notes": ["These charges' lowest forms are different centres, on unlike sites, along unlike axes or with their parts exchanged. So this level and its shifts hold only if the defect can move from one to the other."], "above_the_valence_band_eV": {"HSE06": 3.33, "DD-r²SCAN": 3.82, "r²SCAN": 2.57}, "growth_of_its_distance_from_the_valence_band_meV_per_GPa": {"HSE06": 4, "DD-r²SCAN": 8, "r²SCAN": 8}, "growth_of_its_distance_from_the_conduction_band_meV_per_GPa": {"HSE06": 4, "DD-r²SCAN": 3, "r²SCAN": 3}}], "agreement_of_the_methods": "Each of the defect's volumes and slopes has 3 methods. Of the 15 that aren't close to zero, they agree on every sign, and their range is a median 6% of the largest size. They agree on the order of the charges' volumes.", "series_in_HSE06": {"hydrostatic_pressure": {"volume_change_%": [-1.5, 0.0, 1.5], "pressure_GPa": [3.48, 0.0, -3.15], "band_gap_eV": [6.121, 6.085, 6.062], "charge_+1": {"change_in_formation_energy_meV": [224, 0, -224], "the_same_at_the_conduction_band_meV": [259, 0, -247], "mean_distance_from_Y_to_its_6_nearest_O_Å": [2.231, 2.242, 2.253], "mean_distance_from_C_to_its_2_nearest_O_Å": [1.496, 1.497, 1.499]}, "charge_0": {"change_in_formation_energy_meV": [205, 0, -203], "mean_distance_from_C_to_its_1_nearest_O_Å": [1.439, 1.438, 1.435], "mean_distance_from_Y_to_its_6_nearest_O_Å": [2.257, 2.27, 2.284]}, "charge_-1": {"change_in_formation_energy_meV": [225, 0, -211], "mean_distance_from_Y_to_its_6_nearest_O_Å": [2.288, 2.301, 2.314], "mean_distance_from_C_to_its_1_nearest_O_Å": [1.579, 1.584, 1.588]}, "(+1/0)_between_different_centres_above_the_valence_band_eV": [3.257, 3.276, 3.296], "(0/-1)_between_different_centres_above_the_valence_band_eV": [3.353, 3.333, 3.325]}, "biaxial_strain_on_(0 0 1)": {"strain_%": [-2.0, -1.0, 0.0, 1.0, 2.0], "stress_GPa": [-10.51, -5.04, 0.0, 4.52, 8.34], "volume_change_per_unit_strain": 1.42, "band_gap_eV": [6.093, 6.098, 6.085, 6.081, 6.102], "rise_of_the_valence_top_beyond_its_mean_slope_meV": [17, -2, 0, -3, -18], "charge_+1": {"change_in_formation_energy_meV": [500, 245, 0, -254, -510], "the_same_at_the_conduction_band_meV": [508, 257, 0, -259, -493], "mean_distance_from_Y_to_its_6_nearest_O_Å": [2.216, 2.229, 2.242, 2.255, 2.269], "mean_distance_from_C_to_its_2_nearest_O_Å": [1.494, 1.496, 1.497, 1.498, 1.498]}, "charge_0": {"change_in_formation_energy_meV": [774, 388, 0, -379, -728], "mean_distance_from_C_to_its_1_nearest_O_Å": [1.441, 1.44, 1.438, 1.435, 1.433], "mean_distance_from_Y_to_its_6_nearest_O_Å": [2.248, 2.258, 2.27, 2.282, 2.294]}, "charge_-1": {"change_in_formation_energy_meV": [165, 94, 0, -86, -150], "mean_distance_from_Y_to_its_6_nearest_O_Å": [2.281, 2.291, 2.301, 2.313, 2.325], "mean_distance_from_C_to_its_1_nearest_O_Å": [1.566, 1.576, 1.584, 1.59, 1.591]}, "(+1/0)_between_different_centres_above_the_valence_band_eV": [3.549, 3.419, 3.276, 3.152, 3.057], "(0/-1)_between_different_centres_above_the_valence_band_eV": [2.724, 3.039, 3.333, 3.625, 3.911], "notes": ["At -2% and -1%, the two levels of the charge 0 are in reverse order, so these forms give it no stable range there, though another of its centres might."]}, "uniaxial_stress_along_[1 0 0]": {"strain_%": [-1.0, 0.0, 1.0], "stress_GPa": [-3.36, 0.0, 3.11], "volume_change_per_unit_strain": 0.54, "band_gap_eV": [6.071, 6.085, 6.102], "charge_+1": {"change_in_formation_energy_meV": [15, 0, -18], "the_same_at_the_conduction_band_meV": [1, 0, -2], "mean_distance_from_Y_to_its_6_nearest_O_Å": [2.24, 2.242, 2.245], "mean_distance_from_C_to_its_2_nearest_O_Å": [1.497, 1.497, 1.497]}, "charge_0": {"change_in_formation_energy_meV": [133, 0, -132], "mean_distance_from_C_to_its_1_nearest_O_Å": [1.437, 1.438, 1.438], "mean_distance_from_Y_to_its_6_nearest_O_Å": [2.265, 2.27, 2.275]}, "charge_-1": {"change_in_formation_energy_meV": [67, 0, -61], "mean_distance_from_Y_to_its_6_nearest_O_Å": [2.297, 2.301, 2.305], "mean_distance_from_C_to_its_1_nearest_O_Å": [1.582, 1.584, 1.586]}, "(+1/0)_between_different_centres_above_the_valence_band_eV": [3.394, 3.276, 3.162], "(0/-1)_between_different_centres_above_the_valence_band_eV": [3.266, 3.333, 3.404], "notes": ["At -1%, the two levels of the charge 0 are in reverse order, so these forms give it no stable range there, though another of its centres might."]}}, "run_times": ["HSE06 relaxation and search for lower states of the perfect supercell, in the DFT code (144 atoms): 43 s on one H200.", "HSE06 relaxation and search for lower states, in the DFT code, 3 runs (144 atoms): 38 to 44 s each on one H100.", "HSE06 relaxations and searches for lower states under strain of the perfect supercell, in the DFT code, 3 runs (144 atoms): 71 to 142 s each on one H200.", "HSE06 relaxations and searches for lower states under strain, in the DFT code, 3 runs (144 atoms): 258 to 339 s each on one H100.", "DD-r²SCAN relaxation and search for lower states of the perfect supercell, in the DFT code (144 atoms): 57 s on one H100.", "DD-r²SCAN relaxation and search for lower states, in the DFT code, 3 runs (144 atoms): 50 to 63 s each on one H100.", "r²SCAN relaxation and search for lower states of the perfect supercell, in the DFT code (144 atoms): 171 s on 16 vCPUs (AMD EPYC).", "r²SCAN relaxation and search for lower states, in the DFT code, 3 runs (144 atoms): 258 to 423 s each on 16 vCPUs (AMD EPYC 9755)."]}